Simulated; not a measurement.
{"series": "added S (1/4 for each (1×1) cell), on bare (100) faces of the class: metallic nitride", "what_changes": "the material, and with it the slab's cell and thickness", "about": "These values are gathered from the members' own records, and the series may have further members that aren't given here. A pair of members is compared in the methods that have both. The methods disagree on it if two put it in opposite orders, each by more than any stated margin, and it's otherwise too close to tell if one is within that margin. Signs are counted likewise. A percentage is null where the mean size is within the margin. Agreement between methods doesn't show that they're right.", "quantities": [{"quantity": "the mean energy of 1/2 S₂(g) → S(surface), in eV", "methods_and_checks": ["r²SCAN+rVV10, on the lowest structures that a search on learned potentials and DFT's relaxations found. A mean or a change counts from the starting surface. RPBE and rev-vdW-DF2 are single points on the r²SCAN+rVV10 structures and lattice, and of those only rev-vdW-DF2 has dispersion. The cell keeps the untreated lattice, so a modified layer can be strained. Energies have no zero-point, thermal or spin–orbit terms, and none is a barrier. These values haven't been checked against measurements."], "members": [{"member": "bare HfN(100), at 2.5 per nm²", "note": "Back bonds broken in the cell: 1. Added atoms that lie beneath a neighbour: 0. A structure with no broken back bond, and no added atom beneath a neighbour, is within 0.01 eV for each added atom, which is too near to rank.", "r²SCAN+rVV10": -2.97, "RPBE": -2.33, "rev-vdW-DF2": -2.58}, {"member": "bare NbN(100), at 2.6 per nm²", "note": "Back bonds broken in the cell: 2. Added atoms that lie beneath a neighbour: 0.", "r²SCAN+rVV10": -1.97, "RPBE": -1.47, "rev-vdW-DF2": -1.76}, {"member": "bare TiN(100), at 2.8 per nm²", "note": "Back bonds broken in the cell: 2. Added atoms that lie beneath a neighbour: 0.", "r²SCAN+rVV10": -1.57, "RPBE": -1.11, "rev-vdW-DF2": -1.34}, {"member": "bare ZrN(100), at 2.4 per nm²", "note": "The added atoms lie on the surface, and break none of its back bonds.", "r²SCAN+rVV10": -2.53, "RPBE": -1.83, "rev-vdW-DF2": -2.18}], "agreement": {"margin": 0.03, "all methods": {"on_each_member's_sign": {"agree": 4, "disagree": 0}, "on_each_pair's_order": {"agree": 6, "disagree": 0}}, "RPBE against r²SCAN+rVV10": {"on_each_member's_sign": {"agree": 4, "disagree": 0}, "on_each_pair's_order": {"agree": 6, "disagree": 0}, "mean_difference": 0.575, "mean_absolute_difference_as_percent_of_the_mean_size": 25.4, "mean_absolute_difference_in_changes_between_members_as_percent_of_their_mean_size": 18.1}, "rev-vdW-DF2 against r²SCAN+rVV10": {"on_each_member's_sign": {"agree": 4, "disagree": 0}, "on_each_pair's_order": {"agree": 6, "disagree": 0}, "mean_difference": 0.295, "mean_absolute_difference_as_percent_of_the_mean_size": 13.1, "mean_absolute_difference_in_changes_between_members_as_percent_of_their_mean_size": 13.9}}}, {"quantity": "the change of the work function, in eV", "methods_and_checks": [{"for": ["bare HfN(100), at 2.5 per nm²", "bare NbN(100), at 2.6 per nm²", "bare TiN(100), at 2.8 per nm²"], "about": "r²SCAN+rVV10, on the lowest structures that a search on learned potentials and DFT's relaxations found. A mean or a change counts from the starting surface. RPBE and rev-vdW-DF2 are single points on the r²SCAN+rVV10 structures and lattice, and of those only rev-vdW-DF2 has dispersion. The cell keeps the untreated lattice, so a modified layer can be strained. Energies have no zero-point, thermal or spin–orbit terms, and none is a barrier. These values haven't been checked against measurements. A rebuilt layer's shift of levels depends on the structure that its search ended in, which all the methods share. In 76 such layers a second search moved it by a mean 22% (0.24 eV) in r²SCAN+rVV10, and by up to 2 eV, with a change of sign. It moved 78 plain overlayers' shifts by a mean 4%, and seven of those by 0.05 to 0.5 eV."}, {"for": ["bare ZrN(100), at 2.4 per nm²"], "about": "r²SCAN+rVV10, on the lowest structures that a search on learned potentials and DFT's relaxations found. A mean or a change counts from the starting surface. RPBE and rev-vdW-DF2 are single points on the r²SCAN+rVV10 structures and lattice, and of those only rev-vdW-DF2 has dispersion. The cell keeps the untreated lattice, so a modified layer can be strained. Energies have no zero-point, thermal or spin–orbit terms, and none is a barrier. These values haven't been checked against measurements."}], "members": [{"member": "bare HfN(100), at 2.5 per nm²", "r²SCAN+rVV10": 2.22, "RPBE": 2.27, "rev-vdW-DF2": 2.04}, {"member": "bare NbN(100), at 2.6 per nm²", "r²SCAN+rVV10": 1.65, "RPBE": 1.64, "rev-vdW-DF2": 1.42}, {"member": "bare TiN(100), at 2.8 per nm²", "r²SCAN+rVV10": 3.01, "RPBE": 2.96, "rev-vdW-DF2": 2.69}, {"member": "bare ZrN(100), at 2.4 per nm²", "r²SCAN+rVV10": 2.49, "RPBE": 2.47, "rev-vdW-DF2": 2.23}], "agreement": {"margin": 0.03, "all methods": {"on_each_member's_sign": {"agree": 4, "disagree": 0}, "on_each_pair's_order": {"agree": 6, "disagree": 0}}, "RPBE against r²SCAN+rVV10": {"on_each_member's_sign": {"agree": 4, "disagree": 0}, "on_each_pair's_order": {"agree": 6, "disagree": 0}, "mean_difference": -0.0075, "mean_absolute_difference_as_percent_of_the_mean_size": 1.4, "mean_absolute_difference_in_changes_between_members_as_percent_of_their_mean_size": 7.1}, "rev-vdW-DF2 against r²SCAN+rVV10": {"on_each_member's_sign": {"agree": 4, "disagree": 0}, "on_each_pair's_order": {"agree": 6, "disagree": 0}, "mean_difference": -0.248, "mean_absolute_difference_as_percent_of_the_mean_size": 10.6, "mean_absolute_difference_in_changes_between_members_as_percent_of_their_mean_size": 10.3}}}]}